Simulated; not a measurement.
{"series": "CoSi (B20) with any excess held in solution", "what_changes": "the composition", "about": "These values are gathered from the members' own records, and the series may have further members that aren't given here. A pair of members is compared in the methods that have both. The methods disagree on it if two put it in opposite orders, each by more than any stated margin, and it's otherwise too close to tell if one is within that margin. Signs are counted likewise. A percentage is null where the mean size is within the margin. Agreement between methods doesn't show that they're right.", "quantities": [{"quantity": "the activation energy for carrying Co through the bulk, in the direction where it's least, in eV", "methods_and_checks": ["Plane-wave DFT, on the structures of each member's meta-GGA, which began from a learned potential's search. PBEsol and RPBE are single points. An activation energy is the slope of the net transport's Arrhenius plot at 300 °C, with dilute defects in equilibrium, and includes their formation. In a compound a tracer's can be lower. This method missed its lab check. The main method differed from the measured values of 12 energies of vacancies' formation and migration by 12% on average; 5 elements' activation energies of self-diffusion by 3% on average; 5 elements' diffusion coefficients at high temperatures by a factor of 6.9 on average (all too low); 7 tracers' activation energies in compounds by 27% on average (5 too high); and 4 tracers' diffusion coefficients in compounds by a factor of 110 on average (all too low). Those are in Al, Co, Cu, Mo, MoSi2, Ni2Si, Ni3Al, NiAl, TiAl and W, and we found no firm value for Ru, Rh or Ir. Only the compounds' tracers were outside our limits. Compounds were taken as exactly stoichiometric, though a slight excess of one element can move their energies by more than these misses."], "members": [{"member": "0.2 at.% more Si", "note": "For the Si vacancy: In a run of the vibrations the program warned that the electronic state is probably unstable, so the entropies and prefactors are less sure.", "r²SCAN": 3.34, "PBEsol": 3.36, "RPBE": 3.05}, {"member": "stoichiometric", "note": "For the Si vacancy: In a run of the vibrations the program warned that the electronic state is probably unstable, so the entropies and prefactors are less sure.", "r²SCAN": 3.37, "PBEsol": 4.29, "RPBE": 3.58}, {"member": "0.2 at.% more Co", "note": "For the Si vacancy: In a run of the vibrations the program warned that the electronic state is probably unstable, so the entropies and prefactors are less sure.", "r²SCAN": 1.72, "PBEsol": 2.23, "RPBE": 1.84}], "agreement": {"margin": 0.05, "all methods": {"on_each_member's_sign": {"agree": 3, "disagree": 0}, "on_each_pair's_order": {"agree": 2, "disagree": 0, "too_close_to_tell": 1}}, "PBEsol against r²SCAN": {"on_each_member's_sign": {"agree": 3, "disagree": 0}, "on_each_pair's_order": {"agree": 2, "disagree": 0, "too_close_to_tell": 1}, "mean_difference": 0.483, "mean_absolute_difference_as_percent_of_the_mean_size": 17.2, "mean_absolute_difference_in_changes_between_members_as_percent_of_their_mean_size": 54.5}, "RPBE against r²SCAN": {"on_each_member's_sign": {"agree": 3, "disagree": 0}, "on_each_pair's_order": {"agree": 2, "disagree": 0, "too_close_to_tell": 1}, "mean_difference": 0.0133, "mean_absolute_difference_as_percent_of_the_mean_size": 7.4, "mean_absolute_difference_in_changes_between_members_as_percent_of_their_mean_size": 30.3}}}, {"quantity": "the activation energy for carrying Si through the bulk, in the direction where it's least, in eV", "methods_and_checks": ["Plane-wave DFT, on the structures of each member's meta-GGA, which began from a learned potential's search. PBEsol and RPBE are single points. An activation energy is the slope of the net transport's Arrhenius plot at 300 °C, with dilute defects in equilibrium, and includes their formation. In a compound a tracer's can be lower. This method missed its lab check. The main method differed from the measured values of 12 energies of vacancies' formation and migration by 12% on average; 5 elements' activation energies of self-diffusion by 3% on average; 5 elements' diffusion coefficients at high temperatures by a factor of 6.9 on average (all too low); 7 tracers' activation energies in compounds by 27% on average (5 too high); and 4 tracers' diffusion coefficients in compounds by a factor of 110 on average (all too low). Those are in Al, Co, Cu, Mo, MoSi2, Ni2Si, Ni3Al, NiAl, TiAl and W, and we found no firm value for Ru, Rh or Ir. Only the compounds' tracers were outside our limits. Compounds were taken as exactly stoichiometric, though a slight excess of one element can move their energies by more than these misses."], "members": [{"member": "0.2 at.% more Si", "note": "For the Si vacancy: In a run of the vibrations the program warned that the electronic state is probably unstable, so the entropies and prefactors are less sure.", "r²SCAN": 3.56, "PBEsol": 4.29, "RPBE": 3.6}, {"member": "stoichiometric", "note": "For the Si vacancy: In a run of the vibrations the program warned that the electronic state is probably unstable, so the entropies and prefactors are less sure.", "r²SCAN": 2.46, "PBEsol": 2.93, "RPBE": 2.46}, {"member": "0.2 at.% more Co", "note": "For the Si vacancy: In a run of the vibrations the program warned that the electronic state is probably unstable, so the entropies and prefactors are less sure.", "r²SCAN": 1.9, "PBEsol": 2.26, "RPBE": 1.89}], "agreement": {"margin": 0.05, "all methods": {"on_each_member's_sign": {"agree": 3, "disagree": 0}, "on_each_pair's_order": {"agree": 3, "disagree": 0}}, "PBEsol against r²SCAN": {"on_each_member's_sign": {"agree": 3, "disagree": 0}, "on_each_pair's_order": {"agree": 3, "disagree": 0}, "mean_difference": 0.52, "mean_absolute_difference_as_percent_of_the_mean_size": 19.7, "mean_absolute_difference_in_changes_between_members_as_percent_of_their_mean_size": 22.3}, "RPBE against r²SCAN": {"on_each_member's_sign": {"agree": 3, "disagree": 0}, "on_each_pair's_order": {"agree": 3, "disagree": 0}, "mean_difference": 0.01, "mean_absolute_difference_as_percent_of_the_mean_size": 0.6, "mean_absolute_difference_in_changes_between_members_as_percent_of_their_mean_size": 3.0}}}, {"quantity": "the activation energy for carrying whole formula units through the bulk, in the direction where it's least, in eV", "methods_and_checks": ["Plane-wave DFT, on the structures of each member's meta-GGA, which began from a learned potential's search. PBEsol and RPBE are single points. An activation energy is the slope of the net transport's Arrhenius plot at 300 °C, with dilute defects in equilibrium, and includes their formation. In a compound a tracer's can be lower. This method missed its lab check. The main method differed from the measured values of 12 energies of vacancies' formation and migration by 12% on average; 5 elements' activation energies of self-diffusion by 3% on average; 5 elements' diffusion coefficients at high temperatures by a factor of 6.9 on average (all too low); 7 tracers' activation energies in compounds by 27% on average (5 too high); and 4 tracers' diffusion coefficients in compounds by a factor of 110 on average (all too low). Those are in Al, Co, Cu, Mo, MoSi2, Ni2Si, Ni3Al, NiAl, TiAl and W, and we found no firm value for Ru, Rh or Ir. Only the compounds' tracers were outside our limits. Compounds were taken as exactly stoichiometric, though a slight excess of one element can move their energies by more than these misses."], "members": [{"member": "0.2 at.% more Si", "note": "For the Si vacancy: In a run of the vibrations the program warned that the electronic state is probably unstable, so the entropies and prefactors are less sure.", "r²SCAN": 3.34, "PBEsol": 4.29, "RPBE": 3.34}, {"member": "stoichiometric", "note": "For the Si vacancy: In a run of the vibrations the program warned that the electronic state is probably unstable, so the entropies and prefactors are less sure.", "r²SCAN": 3.37, "PBEsol": 4.29, "RPBE": 3.58}, {"member": "0.2 at.% more Co", "note": "For the Si vacancy: In a run of the vibrations the program warned that the electronic state is probably unstable, so the entropies and prefactors are less sure.", "r²SCAN": 1.75, "PBEsol": 2.23, "RPBE": 1.84}], "agreement": {"margin": 0.05, "all methods": {"on_each_member's_sign": {"agree": 3, "disagree": 0}, "on_each_pair's_order": {"agree": 2, "disagree": 0, "too_close_to_tell": 1}}, "PBEsol against r²SCAN": {"on_each_member's_sign": {"agree": 3, "disagree": 0}, "on_each_pair's_order": {"agree": 2, "disagree": 0, "too_close_to_tell": 1}, "mean_difference": 0.783, "mean_absolute_difference_as_percent_of_the_mean_size": 27.8, "mean_absolute_difference_in_changes_between_members_as_percent_of_their_mean_size": 29.0}, "RPBE against r²SCAN": {"on_each_member's_sign": {"agree": 3, "disagree": 0}, "on_each_pair's_order": {"agree": 2, "disagree": 0, "too_close_to_tell": 1}, "mean_difference": 0.1, "mean_absolute_difference_as_percent_of_the_mean_size": 3.5, "mean_absolute_difference_in_changes_between_members_as_percent_of_their_mean_size": 13.0}}}]}